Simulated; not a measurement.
{"material": "I4/mcm Zr₂Ni(110) on Fm-3m K₂Pt(111)", "family": "metals on semiconductors and insulators", "design": {"substrate": "K2Pt", "film": "Zr2Ni", "fit": 1}, "method": "One abrupt interface between two stoichiometric slabs in vacuum, at 0 K, with the film strained to the substrate. Indices are on the axes of each space group's standard setting. Each crystal was relaxed beforehand in r²SCAN+rVV10 in VASP. The learned potential PET-MAD ranked its faces and endings, and with D3 chose the arrangement, and but for magnetic metals and some other magnets set the film's thinning and inner displacements and each slab's far face, which DFT holds as they are. r²SCAN+rVV10 in our DFT code (PAW, 480 eV, dipole correction) relaxed up to 6 Å on each side of the interface, and the same atoms of each slab alone, for up to three pairs of endings. The values are those of the pair with the highest work of separation less the cost of its two cuts, which is the potential's less what the bare slabs gain in DFT. Band edges are those of the unstrained bulk crystals in HSE06, plus any spin–orbit shift from r²SCAN in VASP, lined up by the atoms' potentials in each slab's middle, and followed to the interface along any field there.", "check_against_measurements": {"summary": "The barriers were compared with published measurements on 249 pairs, whatever face was measured and with a pair's two barriers related by its measured gap, and were 0.45 eV off for electrons and 0.53 for holes (root mean square), with the largest misses on wide gaps. Their differences between two substrates under one metal beat predicting none, though for electrons only narrowly without the gaps of over 5 eV, but those between two metals on one substrate didn't: they were 0.44 eV off against 0.38, though 70% of those measured at 0.2 eV or more had the right sign. The works were compared with those of 62 pairs, mostly from liquid drops on ceramics or glass and then raised by 28% (the median by which the solid metals' calculated surface energies exceed their liquids' measured surface tensions), and were 0.76 J/m² too high on average, most of all on nitrides, SiC and diamond, and their differences were worse than predicting none (1.04 against 0.54 J/m²). The dipole is unchecked. Where two metals' barriers were calculated to differ by 0.65 eV or more, the measured difference was typically a third of that, so a ranking of metals is the calculation's, and may not hold in real contacts. The 25 electron barriers that were calculated at 0.6 eV or less, with 1.5 eV or more for holes, were 0.5 eV too low on average. About a fifth of the library was added after this comparison: most of its magnets, ordered alloys and semimetals, every crystal of over 24 atoms, and those with Pr, Nd or a noble gas. Eleven electron barriers with those metals, seven of them Cr's, were then 0.77 eV off, or 0.43 without Cr on BN, which was 2.2 eV too low. Three more were stopped unfinished.", "properties": {"electron barrier": {"bar": "missed, with an error in a change of substrate of 0.63 eV, against a bar of 0.40 and 1.31 for predicting no change", "least_change_taken_as_resolved": "0.65 eV"}, "hole barrier": {"bar": "missed, with an error in a change of substrate of 0.80 eV, against a bar of 0.40 and 1.71 for predicting no change", "least_change_taken_as_resolved": "0.8 eV"}}, "failed": {"a barrier's change between two metals on one substrate": "an error of 0.44 eV, against a bar of 0.40 and 0.38 for predicting no change", "work of separation": "an error in a change of 1.04 J/m², against a bar of 0.45 and 0.54 for predicting no change"}}, "known_limit": "Against measurements of liquid metals on crystals with a gap, this method's works of separation did worse than predicting no change. They are those of ideal, clean faces, and can be many times the measured ones, above all on diamond, SiC and nitrides. Our DFT code often warns that a k-mesh, which is shifted off Γ, lacks the crystal's symmetry. For 107 bulk crystals with that warning, the HSE06 gaps were within 0.1 eV of VASP's. Its effect on the slabs is untested.", "warnings": ["Nothing tests how far the two crystals would react in time, or whether this interface could be grown. Other faces, endings or oxygen contents can give very different values."], "caution": "Some of these results are doubtful; see the notes after them.", "substrate": {"formula": "K2Pt", "space_group": "Fm-3m", "lattice_lengths_A": [7.495, 7.495, 7.495], "face": "(111)", "cells_in_the_ending": 1, "outer_planes_before_relaxing": "K, Pt at 1.1 Å, K at 2.2 Å", "on_the_relaxed_bare_face": "each element's outermost atom lies at a depth of 0.0 Å for K and 1.1 Å for Pt", "hse06_gap_eV": 1.82, "r2scan_rvv10_gap_without_spin_orbit_coupling_eV": 1.55, "spin_orbit_coupling_included": true, "bare_ionisation_energy_eV": 3.04, "bare_electron_affinity_eV": 1.22}, "film": {"formula": "Zr2Ni", "space_group": "I4/mcm", "lattice_lengths_A": [6.451, 6.451, 5.235], "face": "(110)", "cells_in_the_ending": 1, "outer_planes_before_relaxing": "Zr, Ni₂ at 0.8 Å, Zr at 1.6 Å", "on_the_relaxed_bare_face": "each element's outermost atom lies at a depth of 0.0 Å for Zr and 0.6 Å for Ni", "note": "The lattice lengths are the unstrained crystal's, and the bare levels the strained film's.", "bare_work_function_eV": 3.62}, "fit": "1 cell of Zr₂Ni(110) on 1 of K₂Pt(111), with [1-11] along [10-1], in 24.3 Å² and 36 atoms; the film is strained by +1.2% and +0.6% in the plane and −0.9% along its normal", "values": {"electron_barrier_eV": 0.09, "hole_barrier_eV": 1.73, "work_of_separation_J_per_m2": 2.03, "shortest_distance_across_A": 2.59, "interface_dipole_eV": 2.31}, "standard_errors": {"electron_barrier_eV": 0.2, "hole_barrier_eV": 0.2, "interface_dipole_eV": 0.2}, "definitions": {"electron_barrier_eV": "The substrate's conduction edge less the Fermi level.", "hole_barrier_eV": "The Fermi level less the substrate's valence edge.", "work_of_separation_J_per_m2": "The energy to part the interface into two relaxed slabs, with the film still strained.", "shortest_distance_across_A": "The shortest distance between an atom of the substrate and one of the film.", "interface_dipole_eV": "How far joining raises the film's levels against the substrate's, from where a common vacuum level puts them.", "standard_errors": "Rough allowances for tied endings, a field in a slab, charge in r²SCAN's bands or a semimetal's gap on the k-mesh. They aren't statistical, and leave out the method's own error."}, "search": ["the learned potential PET-MAD, with D3's dispersion, relaxed 32 placings of 2 pairs of endings, and has a work of separation of 2.10 J/m² for this one", "K₂Pt ends, before relaxing and in one cell of its face, in K, Pt at 1.1 Å, K at 2.2 Å", "Zr₂Ni ends, before relaxing and in one cell of its face, in Zr, Ni₂ at 0.8 Å, Zr at 1.6 Å"], "other_endings": ["in the same DFT with Zr₂Ni ending in Zr₂, Zr at 1.5 Å, Ni₂ at 2.3 Å, which ranks 0.34 J/m² behind: electron barrier 0.12 eV, hole barrier 1.71 eV, dipole +2.18 eV and work of separation 1.69 J/m², with a bare work function of 3.52 eV for Zr₂Ni and Zr–Pt nearest across (its joined cell's furthest atom, of K, moved 1.34 Å; less sure, for charge in r²SCAN's own bands and a rearranged joined cell)"], "bonding": "shortest distance across 2.59 Å (Ni–Pt, the film's atom first); contacts within 1.17 times their covalent radii and 0.7 Å of both atoms' shortest: Ni–Pt 8.2 per nm² at 2.59 Å, Zr–Pt 12.3 per nm² at 2.66–2.94 Å, Ni–K 8.2 per nm² at 3.22–3.24 Å, Zr–K 4.1 per nm² at 3.40 Å", "structure": {"cell_A": [[5.3, 0.0, 0.0], [-2.65, 4.59, 0.0], [0.0, 0.0, 50.4]], "symbols": "K Pt K K Pt K K Pt K K Pt K K Pt K K Pt K Zr Zr Zr Ni Ni Zr Zr Zr Zr Ni Ni Zr Zr Zr Zr Ni Ni Zr", "substrate_atoms": 18, "positions_from_the_learned_potential_A": [[0.01, 0.01, 6.63], [2.66, 1.54, 7.79], [0.01, 3.07, 8.87], [2.65, 1.53, 11.02], [0.0, 3.06, 12.09], [0.0, 0.0, 13.17], [0.0, 3.06, 15.33], [0.0, 0.0, 16.42], [2.65, 1.53, 17.5], [0.0, 0.0, 19.66], [2.65, 1.53, 20.74], [0.0, 3.06, 21.83], [2.65, 1.53, 23.99], [-0.0, 3.06, 25.07], [5.29, 0.01, 25.98], [-0.08, 3.08, 28.19], [5.18, 0.02, 30.87], [2.37, 1.45, 29.66], [0.54, 3.48, 43.76], [3.36, 2.05, 43.77], [0.63, 0.46, 42.61], [1.95, 2.76, 41.69], [3.28, 0.46, 41.69], [-0.7, 2.76, 40.92], [1.93, 1.21, 39.43], [1.98, 4.3, 39.43], [-0.69, 2.75, 37.92], [3.28, 0.46, 37.15], [1.96, 2.75, 37.15], [0.63, 0.46, 36.4], [0.62, 3.51, 34.86], [3.3, 2.0, 34.85], [0.69, 0.49, 33.42], [1.96, 2.79, 32.61], [3.32, 0.45, 32.61], [-0.68, 2.76, 31.84]], "relaxed_positions_A": [[0.01, 0.01, 6.63], [2.66, 1.54, 7.79], [0.01, 3.07, 8.87], [2.65, 1.53, 11.02], [0.0, 3.06, 12.09], [0.0, 0.0, 13.17], [0.0, 3.06, 15.33], [0.0, 0.0, 16.42], [2.65, 1.53, 17.5], [0.0, 0.0, 19.66], [2.65, 1.53, 20.74], [0.0, 3.06, 21.83], [2.65, 1.53, 23.99], [0.0, 3.06, 25.07], [5.29, 0.0, 25.89], [-0.04, 3.09, 28.18], [5.27, 0.05, 31.02], [2.44, 1.48, 29.73], [0.48, 3.45, 43.82], [3.31, 2.02, 43.83], [0.57, 0.43, 42.67], [1.9, 2.72, 41.75], [3.22, 0.43, 41.75], [-0.75, 2.72, 40.98], [1.88, 1.18, 39.49], [1.92, 4.26, 39.49], [-0.75, 2.72, 37.98], [3.22, 0.42, 37.21], [1.9, 2.72, 37.21], [0.59, 0.43, 36.49], [0.6, 3.5, 34.94], [3.27, 1.97, 34.92], [0.68, 0.48, 33.55], [1.97, 2.76, 32.67], [3.31, 0.45, 32.66], [-0.63, 2.78, 31.95]], "largest_force_eV_per_A": 0.049}, "notes_on_the_results": {"warnings": ["The Fermi level has reached r²SCAN's own conduction band, whose carriers hold it back, so the barriers are less sure. The edges are read just behind the relaxed atoms.", "The joined cell has rearranged, moving an atom of Pt in K₂Pt by 1.6 Å, and another search could end elsewhere."]}, "run_times": ["structure search with the learned potential PET-MAD and D3 (36 atoms): 104 s on 16 vCPUs (AMD EPYC).", "r²SCAN+rVV10 potentials and edges of a bulk crystal in our DFT code (3 atoms): 7 s on 16 vCPUs (AMD EPYC).", "HSE06 band edges of a bulk crystal in our DFT code (3 atoms): 7 s on 16 vCPUs (AMD EPYC).", "r²SCAN+rVV10 relaxation of a slab in our DFT code, 5 runs (18 to 36 atoms): 39 to 252 s each on 16 vCPUs (Intel Xeon).", "r²SCAN+rVV10 single point of a slab in our DFT code, 5 runs (18 to 36 atoms): 26 to 237 s each on 16 vCPUs (AMD EPYC, Intel Xeon)."]}